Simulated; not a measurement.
{"title": "Ordered monolayers of R–SH (R = octyl) on bare TiC(100)", "method": "Plane-wave PAW DFT in VASP 6.6.1, at 0 K with no vibrations. rev-vdW-DF2 relaxed the structures, and r²SCAN+rVV10, optB88-vdW and BEEF-vdW are single points on those. The three vdW-DFs use VASP's recommended PAW datasets at 500 eV, and r²SCAN+rVV10 harder ones at 600 eV. The single points have real-space projectors, a dipole correction and on a metal a finer mesh of k-points than the relaxations. Smearing is Gaussian, of 0.15 eV on a metal and otherwise 0.03, and energies are extrapolated to none. At each density, rigid molecules with extended chains were packed from random starts, the learned potential PET-MAD-S with D3 relaxed and varied the best of those, and DFT relaxed the lowest few. The free molecule is the lowest of up to four conformers, with its chain extended.", "known_errors": "This kind of calculation missed our marks against measured monolayers, each of which was compared at its measured density, or else at the one with the lowest energy per molecule. For 33 layers the change of work function was off by 0.5 to 0.6 eV (69 to 87%, by the functional), mostly too negative, which is about as poor as guessing one value. Only 8 of those were measured from a clean face, and there rev-vdW-DF2 was off by 0.4 eV (56%). The tilts of 22 were off by 23° (109%), mostly too large. The thicknesses of 13 were off by 18%, and the densities of 18 by 19%, both mostly too small. The energies are unchecked. A second, harder search of 55 random layers found a packing over 0.1 eV lower for 3 of them, by up to 0.3 eV (16%). It moved their changes of work function, which depend strongly on the packing, by about 0.14 eV (12%) on average, and by up to 1.6 eV. Finer k-points moved 16 layers' energies by at most 0.02 eV (0.3% on average). The layer is a perfect crystal with at most three molecules in its cell, on a flat face. So small a cell can space the heads unevenly, which overstates a layer's crowding. A real layer has disordered chains, domains and pinholes, and may rebuild the face, as thiolates do on Cu, Ag and Au by binding adatoms. The search started from the stated form of the head, with acidic protons free to move, so another form may be lower. No barrier to forming the layer, or to its falling apart, was calculated. The energies leave out the entropy that a gas loses on binding, and any solvent, so they don't by themselves say which density forms. ", "face": {"name": "bare TiC(100)", "made": "The slab was cut from the bulk crystal, with 4 atomic layers. The lowest 2 are held at the bulk's places. It keeps the lattice constants of r²SCAN+rVV10, and was relaxed again in each layer's own cell.", "known_error": "This slab is thin: with four more planes, two layers' changes of work function moved by 0.10 and 0.06 eV (5 and 19%), and the energy moved by at most 0.05 eV (4%)."}, "molecule": {"formula": "C₈H₁₈S", "smiles": "SCCCCCCCC", "R": "octyl"}, "equation": "R–SH → RS* + ½ H₂", "notation": "* marks what is on the face, and a negative energy is downhill from the clean face and the gas. A tilt is from the face's normal, and the thickness runs from the clean face's highest atom to each molecule's highest, both other than H, and is averaged over the cell's molecules. The change of work function is that of the vacuum level over the face, against that under the slab.", "layers": [{"molecules_per_nm²": 5.36, "area_per_molecule_Å²": 18.7, "molecules_in_the_cell": 1, "k_points": "10×10", "energy_of_the_equation_per_molecule_eV": {"rev-vdW-DF2": -1.28, "r²SCAN+rVV10": -1.26, "optB88-vdW": -1.5, "BEEF-vdW": -0.73}, "energy_per_area_in_rev-vdW-DF2_eV_per_nm²": -6.9, "change_of_work_function_eV": {"rev-vdW-DF2": -2.12, "r²SCAN+rVV10": -2.21, "optB88-vdW": -2.11, "BEEF-vdW": -2.0}, "work_function_of_the_clean_slab_eV": {"rev-vdW-DF2": 4.69, "r²SCAN+rVV10": 4.54, "optB88-vdW": 4.69, "BEEF-vdW": 4.64}, "tilt_of_each_tail_degrees": [24], "thickness_Å": 11.2, "gauche_bonds_within_the_cell's_tails": 0, "each_molecule's_bonds_to_the_face_Å": ["S–C 1.83, S–Ti 2.54, S–Ti 2.54"], "packings_relaxed_with_the_potential": 50, "DFT's_other_packings_above_it_eV_per_molecule": [0.0]}, {"molecules_per_nm²": 4.29, "area_per_molecule_Å²": 23.3, "molecules_in_the_cell": 2, "k_points": "4×10", "energy_of_the_equation_per_molecule_eV": {"rev-vdW-DF2": -1.32, "r²SCAN+rVV10": -1.32, "optB88-vdW": -1.58, "BEEF-vdW": -0.73}, "energy_per_area_in_rev-vdW-DF2_eV_per_nm²": -5.6, "change_of_work_function_eV": {"rev-vdW-DF2": -0.83, "r²SCAN+rVV10": -0.81, "optB88-vdW": -0.79, "BEEF-vdW": -0.71}, "work_function_of_the_clean_slab_eV": {"rev-vdW-DF2": 4.69, "r²SCAN+rVV10": 4.55, "optB88-vdW": 4.7, "BEEF-vdW": 4.65}, "tilt_of_each_tail_degrees": [46, 46], "thickness_Å": 9.1, "gauche_bonds_within_the_cell's_tails": 0, "each_molecule's_bonds_to_the_face_Å": ["S–C 1.81, S–Ti 2.55, S–Ti 2.59", "S–Ti 2.60, S–Ti 2.61"], "packings_relaxed_with_the_potential": 80, "DFT's_other_packings_above_it_eV_per_molecule": [0.02, 0.12]}, {"molecules_per_nm²": 3.57, "area_per_molecule_Å²": 28.0, "molecules_in_the_cell": 1, "k_points": "6×10", "energy_of_the_equation_per_molecule_eV": {"rev-vdW-DF2": -1.53, "r²SCAN+rVV10": -1.55, "optB88-vdW": -1.73, "BEEF-vdW": -0.96}, "energy_per_area_in_rev-vdW-DF2_eV_per_nm²": -5.5, "change_of_work_function_eV": {"rev-vdW-DF2": -1.8, "r²SCAN+rVV10": -1.89, "optB88-vdW": -1.78, "BEEF-vdW": -1.69}, "work_function_of_the_clean_slab_eV": {"rev-vdW-DF2": 4.68, "r²SCAN+rVV10": 4.57, "optB88-vdW": 4.7, "BEEF-vdW": 4.65}, "tilt_of_each_tail_degrees": [54], "thickness_Å": 7.8, "gauche_bonds_within_the_cell's_tails": 0, "each_molecule's_bonds_to_the_face_Å": ["S–C 1.81, S–Ti 2.51, S–Ti 2.55"], "packings_relaxed_with_the_potential": 58, "DFT's_other_packings_above_it_eV_per_molecule": [0.0, 0.12]}], "between_the_densities": {"molecules_per_nm²_with_the_lowest_energy_per_molecule": {"rev-vdW-DF2": 3.57, "r²SCAN+rVV10": 3.57, "optB88-vdW": 3.57, "BEEF-vdW": 3.57}, "one_density_is_within_0.05_eV_of_the_lowest_in_every_method": true, "energy_of_each_added_molecule_eV": {"from 3.57 to 4.29 per nm²": {"rev-vdW-DF2": -0.2, "r²SCAN+rVV10": -0.2, "optB88-vdW": -0.8, "BEEF-vdW": 0.4}, "from 4.29 to 5.36 per nm²": {"rev-vdW-DF2": -1.2, "r²SCAN+rVV10": -1.0, "optB88-vdW": -1.2, "BEEF-vdW": -0.7}}, "note": "An added molecule's energy is a small difference between two layers, which magnifies their errors several times."}, "structure_of_one_layer": {"molecules_per_nm²": 4.29, "cell_Å": [[-0.0, 11.016, 0.0], [-4.237, -0.847, 0.0], [0.0, 0.0, 36.0]], "atoms_Å": ["Ti -0.42 2.12 1.00 held", "C -2.54 1.69 1.00 held", "Ti -2.54 1.69 3.16 held", "C -0.42 2.12 3.16 held", "Ti -0.42 2.10 5.31", "C -2.55 1.68 5.32", "Ti -2.56 1.68 7.47", "C -2.98 3.79 7.50", "Ti -2.97 3.81 1.00 held", "C -0.85 4.24 1.00 held", "Ti -0.85 4.24 3.16 held", "C -2.97 3.81 3.16 held", "Ti -2.97 3.80 5.29", "C -0.86 4.24 5.32", "Ti -0.86 4.17 7.37", "C -1.25 6.34 7.56", "Ti -3.81 8.05 1.00 held", "C -1.69 8.47 1.00 held", "Ti -1.69 8.47 3.16 held", "C -3.81 8.05 3.16 held", "Ti -3.80 8.06 5.30", "C -1.68 8.47 5.31", "Ti -1.65 8.53 7.40", "C -2.04 -0.46 7.45", "Ti -2.12 -0.42 1.00 held", "C 0.00 0.00 1.00 held", "Ti 0.00 0.00 3.16 held", "C -2.12 -0.42 3.16 held", "Ti -2.12 -0.41 5.31", "C 0.01 0.01 5.32", "Ti 0.03 0.00 7.47", "C -0.50 2.15 7.43", "Ti -1.27 6.36 1.00 held", "C -3.39 5.93 1.00 held", "Ti -3.39 5.93 3.16 held", "C -1.27 6.36 3.16 held", "Ti -1.28 6.36 5.30", "C -3.39 5.93 5.33", "Ti -3.38 5.91 7.39", "C -3.80 8.07 7.49", "S -1.82 6.71 9.24", "C -0.64 5.83 10.40", "C -1.23 4.59 11.07", "C -0.22 3.98 12.04", "C -0.79 2.81 12.84", "C 0.23 2.19 13.80", "C -0.34 1.06 14.66", "C 0.67 0.46 15.63", "C 0.10 -0.67 16.49", "H -0.38 6.60 11.14", "H 0.26 5.58 9.82", "H -1.51 3.84 10.30", "H -2.16 4.86 11.61", "H 0.14 4.76 12.74", "H 0.66 3.63 11.47", "H -1.15 2.04 12.14", "H -1.67 3.16 13.42", "H 1.09 1.81 13.22", "H 0.63 2.98 14.47", "H -1.22 1.43 15.22", "H -0.73 0.26 13.99", "H 1.05 1.26 16.29", "H 1.54 0.09 15.06", "H -0.27 -1.50 15.86", "H 0.87 -1.09 17.16", "H -0.74 -0.33 17.11", "S -3.57 0.52 9.58", "C -2.38 -0.41 10.62", "C -3.06 -1.53 11.39", "C -2.10 -2.21 12.37", "C -2.72 -3.37 13.15", "C -1.76 -4.00 14.15", "C -2.37 -5.15 14.96", "C -1.37 -5.80 15.92", "C -1.97 -6.94 16.75", "H -1.92 0.32 11.31", "H -1.58 -0.80 9.97", "H -3.46 -2.27 10.67", "H -3.93 -1.13 11.95", "H -1.72 -1.45 13.08", "H -1.21 -2.56 11.81", "H -3.07 -4.14 12.43", "H -3.62 -3.01 13.68", "H -0.86 -4.37 13.62", "H -1.40 -3.22 14.85", "H -3.24 -4.78 15.52", "H -2.76 -5.92 14.26", "H -0.97 -5.02 16.60", "H -0.51 -6.18 15.34", "H -2.37 -7.73 16.10", "H -1.21 -7.40 17.40", "H -2.79 -6.58 17.39"]}, "run_times": ["rev-vdW-DF2 relaxation of a molecule in VASP, with the learned potential PET-MAD-S choosing the steps, 2 runs (27 atoms): 268 to 273 s each on 32 vCPUs (AMD EPYC).", "single points of a molecule in VASP, in rev-vdW-DF2, optB88-vdW, BEEF-vdW (27 atoms): 271 s on 32 vCPUs (AMD EPYC).", "single points of a molecule in VASP, in r²SCAN+rVV10 (27 atoms): 659 s on 32 vCPUs (AMD EPYC).", "rev-vdW-DF2 relaxation of a molecule in VASP, with the learned potential PET-MAD-S choosing the steps (2 atoms): 160 s on 8 vCPUs (AMD EPYC).", "single points of a molecule in VASP, in rev-vdW-DF2, optB88-vdW, BEEF-vdW (2 atoms): 206 s on 8 vCPUs (AMD EPYC).", "single points of a molecule in VASP, in r²SCAN+rVV10 (2 atoms): 183 s on 8 vCPUs (AMD EPYC).", "search over packings with the learned potential PET-MAD-S and D3, 2 runs (42 to 50 atoms): 157 to 232 s each on 16 vCPUs (AMD EPYC).", "rev-vdW-DF2 relaxation in VASP, with the learned potential PET-MAD-S choosing the steps, 12 runs (16 to 50 atoms): 443 to 2,099 s each on 16 vCPUs (AMD EPYC, Intel Xeon).", "single points in VASP, in rev-vdW-DF2, optB88-vdW, BEEF-vdW, 6 runs (16 to 50 atoms): 540 to 2,737 s each on 16 vCPUs (AMD EPYC, Intel Xeon).", "single points in VASP, in r²SCAN+rVV10, 6 runs (16 to 92 atoms): 1,293 to 5,134 s each on 32 vCPUs (AMD EPYC).", "single points in VASP, in rev-vdW-DF2, with spin, 2 runs (42 to 50 atoms): 439 to 524 s each on 16 vCPUs (AMD EPYC, Intel Xeon).", "search over packings with the learned potential PET-MAD-S and D3 (92 atoms): 452 s on 32 vCPUs (AMD EPYC).", "rev-vdW-DF2 relaxation in VASP, with the learned potential PET-MAD-S choosing the steps, 3 runs (92 atoms): 956 to 1,837 s each on 32 vCPUs (AMD EPYC, Intel Xeon).", "single points in VASP, in rev-vdW-DF2, optB88-vdW, BEEF-vdW, 2 runs (92 atoms): 2,227 to 2,523 s each on 32 vCPUs (AMD EPYC, Intel Xeon).", "single points in VASP, in rev-vdW-DF2, with spin (92 atoms): 505 s on 32 vCPUs (Intel Xeon)."]}